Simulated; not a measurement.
{"formula": "AgAt", "space_group": "F-43m", "property": "effective masses", "method": {"name": "r²SCAN+rVV10 without spin–orbit coupling or phonons, as the bare bands' conductivity masses, averaged over each edge's carriers at 300 K", "program": "The DFT code and BoltzTraP2 26.3.1"}, "notes": ["The distance to the next band is the least at one k-point, among the states within 0.1 eV of the edge.", "Spin–orbit coupling on its heavy atoms can change the masses markedly.", "Spin–orbit coupling splits a degenerate valence top, and in our tests on nine cubic crystals made the holes' density-of-states mass 1.8 times lighter.", "The remaining notes are on the crystal's structure and ground state.", "Nearly all the compounds of At from which the hull is built are copies of like elements' compounds, so a missing competing phase is likelier than usual.", "Spin–orbit coupling, left out unless a result names it, is strong in At. In our r²SCAN tests it raised four astatides' formation energies by 0.2 eV per At atom, lowered KAtF₄'s by as much, and narrowed the astatides' gaps by up to 0.9 eV.", "The ground state's two gaps alone don't show whether spin–orbit coupling has inverted the bands.", "With spin–orbit coupling a gap in r²SCAN+rVV10 is usually too narrow, unless the bands are inverted, so it needn't be nearer the real one than the gap without."], "caution": "Some of these results are doubtful; see the notes after them.", "values": {"electron_mass_mₑ": 0.1, "electron_density_of_states_mass_mₑ": 0.098, "effective_density_of_conduction_states_at_300_K_per_cm3": 7.7e+17, "conduction_bottom_at": "Γ", "distance_to_the_next_conduction_band_eV": "over 5", "hole_mass_mₑ": 0.73, "hole_density_of_states_mass_mₑ": 1.9, "effective_density_of_valence_states_at_300_K_per_cm3": 6.6e+19, "valence_top_at": "Γ", "distance_to_the_next_valence_band_eV": 0.0}, "structure": {"cell": {"a": 6.697}, "sites": [["Ag", "4a", 0, 0, 0], ["At", "4c", 0.25, 0.25, 0.25]], "relaxed_in": "r²SCAN+rVV10", "starting_structure": "a guess, made by putting other elements into another crystal's structure, with its cell estimated from like compounds, by learned potentials and a fit to DFT's volumes"}, "ground_state": {"method": "r²SCAN+rVV10", "program": "dft", "energy_above_hull_meV_per_atom": 60, "magnetic_order": "none"}, "notes_on_the_results": {"notes": ["Electrons, whose edge lies at Γ: 0.10 mₑ in all directions. Their density-of-states mass, with all bands and valleys, is 0.098 mₑ. At the edge's own wavevector, the next band lies 5.23 eV higher. Among the states within 0.1 eV of the edge, that vertical distance falls to about 5.06 eV.", "Three bands meet at the valence top, to within 5 meV.", "Spin–orbit coupling may invert these bands, which would make these masses false.", "The remaining notes are on the crystal's structure and ground state.", "The crystal lies 60 meV per atom above another structure of this formula, one built by analogy with a form of AgI, in space group P6_3mc.", "At its size, the gap in r²SCAN+rVV10 is typically 20 to 40% too narrow, by our tests, and can be under half the real one."], "on_the_method": {"known_error": "Spin–orbit coupling takes much of this crystal's gap, so these masses can be far off, which our tests don't cover."}}, "run_times": {"this_property": ["r²SCAN+rVV10 single point with band energies, 6 runs (2 atoms, 7×7×7 k-mesh): from 5 s (bands at 35 k-points) to 17 s (bands at 320 k-points) on 4 vCPUs (Intel Xeon), summing to 64 s.", "BoltzTraP2, band interpolation and Boltzmann transport (2 atoms, 4 bands, 298 irreducible k-points): 16 s on 4 vCPUs (Intel Xeon).", "Together these used 5.3 vCPU-minutes."]}}